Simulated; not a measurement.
{"series": "Pairs of N on a site of C with a defect on a site of Si in 4H-SiC, at the charge -1", "what_changes": "the partner", "about": "These values are gathered from the members' own records, and the series may have further members that aren't given here. A pair of members is compared in the methods that have both. The methods disagree on it if two put it in opposite orders, each by more than any stated margin, and it's otherwise too close to tell if one is within that margin. Signs are counted likewise. A percentage is null where the mean size is within the margin. Agreement between methods doesn't show that they're right.", "quantities": [{"quantity": "the relaxation volume with the Fermi level tied to the valence band's edge, in Å³", "methods_and_checks": ["Plane-wave PAW DFT, from supercells' stresses, with each method on its own lattice. Against measurements, and as a share of their mean size, HSE06 missed the volumes of 12 dopants in Si, Ge, GaAs and diamond by 20% on average, the pressure shifts of 16 levels in Si, Ge, GaAs and InP by 19%, and the traceless dipoles of 6 defects in Si and diamond by 26%, with every clear sign right. Most of those levels' shifts are largely the band's own. No other host was checked, and so no oxide or nitride."], "members": [{"member": "Be on a site of Si", "HSE06": -3.8, "DD-r²SCAN": -3.6, "r²SCAN": -3.7}, {"member": "C on a site of Si", "HSE06": -7.1, "DD-r²SCAN": -7.0, "r²SCAN": -7.0}, {"member": "Mg on a site of Si", "HSE06": 4.4, "DD-r²SCAN": 4.4, "r²SCAN": 4.3}, {"member": "a vacancy of Si", "HSE06": 0.2, "DD-r²SCAN": 0.1, "r²SCAN": 0.1}], "agreement": {"margin": 0.7, "all methods": {"on_each_member's_sign": {"agree": 3, "disagree": 0, "too_close_to_tell": 1}, "on_each_pair's_order": {"agree": 6, "disagree": 0}}, "DD-r²SCAN against HSE06": {"on_each_member's_sign": {"agree": 3, "disagree": 0, "too_close_to_tell": 1}, "on_each_pair's_order": {"agree": 6, "disagree": 0}, "mean_difference": 0.05, "mean_absolute_difference_as_percent_of_the_mean_size": 2.6, "mean_absolute_difference_in_changes_between_members_as_percent_of_their_mean_size": 2.6}, "r²SCAN against HSE06": {"on_each_member's_sign": {"agree": 3, "disagree": 0, "too_close_to_tell": 1}, "on_each_pair's_order": {"agree": 6, "disagree": 0}, "mean_difference": 0.0, "mean_absolute_difference_as_percent_of_the_mean_size": 2.6, "mean_absolute_difference_in_changes_between_members_as_percent_of_their_mean_size": 2.1}}}]}